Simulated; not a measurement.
{"material": "C2/m CuAl(11-2) on R-3m RbSmSe₂(10-14)", "family": "metals on semiconductors and insulators", "design": {"substrate": "RbSmSe2", "film": "CuAl", "fit": 1}, "method": "One abrupt interface between two stoichiometric slabs in vacuum, at 0 K, with the film strained to the substrate. Each crystal was relaxed beforehand in r²SCAN+rVV10 in VASP. The learned potential PET-MAD ranked its faces and endings, and with D3 chose the arrangement, and but for a ferromagnet set the film's thinning and inner displacements and each slab's far face, which DFT holds as they are. r²SCAN+rVV10 in our DFT code (PAW, 480 eV, dipole correction) relaxed up to 6 Å on each side of the interface, and the same atoms of each slab alone, for up to three pairs of endings. The values are those of the pair with the highest work of separation less what its two cuts cost in the potential. Band edges are those of the unstrained bulk crystals in HSE06, plus any spin–orbit shift from r²SCAN in VASP, lined up by the atoms' potentials in each slab's middle, and followed to the interface along any field there.", "check_against_measurements": {"summary": "The barriers were compared with published measurements on 249 pairs, whatever face was measured and with a pair's two barriers related by its measured gap, and were 0.45 eV off for electrons and 0.53 for holes (root mean square), with the largest misses on wide gaps. Their differences between two substrates under one metal beat predicting none, though for electrons only narrowly without the gaps of over 5 eV, but those between two metals on one substrate didn't: they were 0.44 eV off against 0.38, though 70% of those measured at 0.2 eV or more had the right sign. The works were compared with those of 62 pairs, mostly from liquid drops on ceramics or glass and then raised by 28% (the median by which the solid metals' calculated surface energies exceed their liquids' measured surface tensions), and were 0.76 J/m² too high on average, most of all on nitrides, SiC and diamond, and their differences were worse than predicting none (1.04 against 0.54 J/m²). The dipole is unchecked. Where two metals' barriers were calculated to differ by 0.65 eV or more, the measured difference was typically a third of that, so a ranking of metals is the calculation's, and may not hold in real contacts. The 25 electron barriers that were calculated at 0.6 eV or less, with 1.5 eV or more for holes, were 0.5 eV too low on average. About a fifth of the library was added after this comparison: most of its magnets, ordered alloys and semimetals, every crystal of over 24 atoms, and those with Pr, Nd or a noble gas. Eleven electron barriers with those metals, seven of them Cr's, were then 0.77 eV off, or 0.43 without Cr on BN, which was 2.2 eV too low. Three more were stopped unfinished.", "properties": {"electron barrier": {"bar": "missed, with an error in a change of substrate of 0.63 eV, against a bar of 0.40 and 1.31 for predicting no change", "least_change_taken_as_resolved": "0.65 eV"}, "hole barrier": {"bar": "missed, with an error in a change of substrate of 0.80 eV, against a bar of 0.40 and 1.71 for predicting no change", "least_change_taken_as_resolved": "0.8 eV"}}, "failed": {"a barrier's change between two metals on one substrate": "an error of 0.44 eV, against a bar of 0.40 and 0.38 for predicting no change", "work of separation": "an error in a change of 1.04 J/m², against a bar of 0.45 and 0.54 for predicting no change"}}, "known_limit": "Against measurements of liquid metals on crystals with a gap, this method's works of separation did worse than predicting no change. They are those of ideal, clean faces, and can be many times the measured ones, above all on diamond, SiC and nitrides. Where our DFT code holds a lanthanide's 4f shell in the core, it uses pslibrary's PAW files with an added f projector. That projector was set by agreement with VASP, so a repeat in VASP isn't wholly independent. Where a line on other endings gives only their values, their warnings weren't printed. Such an ending may have a field, charge in its bands, next to no gap or rearranged atoms, as about half of those in a test of junctions did.", "warnings": ["The 4f electrons of Sm are held in the core, as for a trivalent atom.", "Nothing tests whether the two crystals would react, or whether this interface could be grown. Other faces, endings or oxygen contents can give very different values."], "caution": "Some of these results are doubtful; see the notes after them.", "substrate": {"formula": "RbSmSe2", "space_group": "R-3m", "lattice_lengths_A": [4.289, 4.289, 23.726], "face": "(10-14)", "cells_in_the_ending": 1, "outer_planes_before_relaxing": "RbSmSe, Se at 0.4 Å", "hse06_gap_eV": 2.51, "spin_orbit_coupling_included": true, "bare_ionisation_energy_eV": 4.91, "bare_electron_affinity_eV": 2.39}, "film": {"formula": "CuAl", "space_group": "C2/m", "lattice_lengths_A": [11.932, 4.062, 6.834], "face": "(11-2)", "cells_in_the_ending": 1, "outer_planes_before_relaxing": "Cu, CuAl at 0.6 Å, CuAl₂ at 1.1 Å, CuAl at 1.5 Å", "bare_work_function_eV": 4.38}, "fit": "3 cells of CuAl(11-2) on 4 of RbSmSe₂(10-14), with [132] along [1-210], in 160.1 Å² and 246 atoms; the film is strained by +0.5% and −1.3% in the plane and +0.4% along its normal", "values": {"electron_barrier_eV": 0.79, "hole_barrier_eV": 1.72, "work_of_separation_J_per_m2": 0.84, "shortest_distance_across_A": 2.37, "interface_dipole_eV": 1.19}, "standard_errors": {}, "definitions": {"electron_barrier_eV": "The substrate's conduction edge less the Fermi level.", "hole_barrier_eV": "The Fermi level less the substrate's valence edge.", "work_of_separation_J_per_m2": "The energy to part the interface into two relaxed slabs, with the film still strained.", "shortest_distance_across_A": "The shortest distance between an atom of the substrate and one of the film.", "interface_dipole_eV": "How far joining raises the film's levels against the substrate's, from where a common vacuum level puts them."}, "search": ["the learned potential PET-MAD, with D3's dispersion, relaxed 48 placings of 3 pairs of endings, and has a work of separation of 0.88 J/m² for this one", "RbSmSe₂ ends, before relaxing and in one cell of its face, in RbSmSe, Se at 0.4 Å", "CuAl ends, before relaxing and in one cell of its face, in Cu, CuAl at 0.6 Å, CuAl₂ at 1.1 Å, CuAl at 1.5 Å", "the potential has no spin, and was given Y in place of Sm"], "other_endings": ["in the same DFT with CuAl ending in CuAl, CuAl₂ at 0.6 Å, CuAl at 0.9 Å, CuAl at 1.4 Å, which ranks 0.06 J/m² behind: electron barrier 0.70 eV, hole barrier 1.81 eV, dipole +1.31 eV and work of separation 0.77 J/m²", "in the same DFT with CuAl ending in Cu, Cu at 0.6 Å, CuAl at 1.1 Å, CuAl₂ at 1.7 Å, which ranks 0.08 J/m² behind: electron barrier 0.76 eV, hole barrier 1.75 eV, dipole +1.08 eV and work of separation 0.91 J/m²"], "bonding": "shortest distance across 2.37 Å (Cu–Se, the film's atom first); contacts within 1.17 times their covalent radii and 0.7 Å of both atoms' shortest: Cu–Se 1.2 per nm² at 2.37–2.38 Å, Al–Se 2.5 per nm² at 2.47–2.66 Å, Cu–Sm 3.1 per nm² at 2.90–3.52 Å, Cu–Rb 3.7 per nm² at 3.11–4.08 Å, Al–Sm 1.9 per nm² at 3.33–3.42 Å, Al–Rb 3.1 per nm² at 3.59–3.80 Å", "structure": {"cell_A": [[8.578, 0.0, 0.0], [0.0, 18.663, 0.0], [0.0, 0.0, 43.2]], "symbols": "Se Rb Sm Se Se Rb Sm Se Se Rb Sm Se Se Rb Sm Se Se Rb Sm Se Se Rb Sm Se Se Rb Sm Se Se Rb Sm Se Se Rb Sm Se Se Rb Sm Se Se Rb Sm Se Se Rb Sm Se Se Rb Sm Se Se Rb Sm Se Se Rb Sm Se Se Rb Sm Se Se Rb Sm Se Se Rb Sm Se Se Rb Sm Se Se Rb Sm Se Se Rb Sm Se Se Rb Sm Se Se Rb Sm Se Se Rb Sm Se Cu Al Al Cu Al Cu Al Al Cu Cu Cu Al Al Cu Al Cu Al Al Cu Cu Cu Al Al Cu Al Cu Al Al Cu Cu Cu Al Al Cu Al Cu Al Al Cu Cu Cu Al Al Cu Al Cu Al Al Cu Cu Cu Al Al Cu Al Cu Al Al Cu Cu Cu Al Al Cu Al Cu Al Al Cu Cu Cu Al Al Cu Al Cu Al Al Cu Cu Cu Al Al Cu Al Cu Al Al Cu Cu Cu Al Al Cu Al Cu Al Al Cu Cu Cu Al Al Cu Al Cu Al Al Cu Cu Cu Al Al Cu Al Cu Al Al Cu Cu Cu Al Al Cu Al Cu Al Al Cu Cu Cu Al Al Cu Al Cu Al Al Cu Cu Cu Al Al Cu Al Cu Al Al Cu Cu", "substrate_atoms": 96, "positions_from_the_learned_potential_A": [[4.29, 2.34, 6.8], [2.15, 8.87, 6.83], [2.14, 4.13, 7.27], [8.58, 6.13, 7.24], [2.14, 4.21, 10.01], [8.58, 1.47, 10.09], [8.58, 6.2, 10.11], [2.14, 8.13, 10.32], [4.29, 6.08, 13.01], [2.14, 3.42, 13.21], [2.14, 8.08, 13.21], [0.0, 0.76, 13.42], [2.14, 8.05, 16.16], [0.0, 5.39, 16.36], [0.0, 0.72, 16.36], [2.14, 2.73, 16.56], [4.29, 0.71, 19.26], [2.15, 7.33, 19.41], [2.16, 2.65, 19.49], [0.04, 4.61, 19.82], [2.17, 2.61, 22.61], [8.44, 18.41, 22.42], [8.57, 4.64, 22.71], [2.18, 6.72, 22.64], [4.29, 11.67, 6.8], [2.15, 18.2, 6.83], [2.14, 13.46, 7.27], [8.58, 15.46, 7.24], [2.14, 13.54, 10.01], [8.58, 10.8, 10.09], [8.58, 15.54, 10.11], [2.14, 17.46, 10.32], [4.29, 15.41, 13.01], [2.14, 12.75, 13.21], [2.14, 17.41, 13.21], [0.0, 10.09, 13.42], [2.14, 17.38, 16.16], [0.0, 14.72, 16.36], [0.0, 10.05, 16.36], [2.14, 12.06, 16.56], [4.29, 9.98, 19.21], [2.14, 16.58, 19.54], [2.14, 11.93, 19.41], [0.01, 13.9, 19.58], [2.13, 11.83, 22.21], [8.51, 9.36, 22.66], [8.52, 13.72, 22.41], [2.17, 15.51, 22.94], [0.0, 2.34, 6.8], [6.44, 8.87, 6.83], [6.43, 4.13, 7.27], [4.29, 6.13, 7.24], [6.43, 4.21, 10.01], [4.29, 1.47, 10.09], [4.29, 6.2, 10.11], [6.43, 8.13, 10.32], [8.58, 6.08, 13.01], [6.43, 3.42, 13.21], [6.43, 8.08, 13.21], [4.29, 0.76, 13.42], [6.43, 8.05, 16.16], [4.29, 5.39, 16.36], [4.29, 0.72, 16.36], [6.43, 2.73, 16.56], [0.0, 0.71, 19.24], [6.43, 7.32, 19.46], [6.44, 2.69, 19.46], [4.26, 4.6, 19.81], [6.44, 2.7, 22.32], [4.33, 18.39, 22.55], [4.27, 4.62, 22.76], [6.45, 6.62, 22.77], [0.0, 11.67, 6.8], [6.44, 18.2, 6.83], [6.43, 13.46, 7.27], [4.29, 15.46, 7.24], [6.43, 13.54, 10.01], [4.29, 10.8, 10.09], [4.29, 15.54, 10.11], [6.43, 17.46, 10.32], [8.58, 15.41, 13.01], [6.43, 12.75, 13.21], [6.43, 17.41, 13.21], [4.29, 10.09, 13.42], [6.43, 17.38, 16.16], [4.29, 14.72, 16.36], [4.29, 10.05, 16.36], [6.43, 12.06, 16.56], [8.56, 9.98, 19.21], [6.42, 16.58, 19.33], [6.43, 11.94, 19.38], [4.26, 13.9, 19.61], [6.41, 11.82, 22.18], [4.31, 9.35, 22.66], [4.33, 13.71, 22.43], [6.42, 15.71, 22.43], [8.09, 10.93, 36.4], [5.75, 10.32, 36.07], [1.88, 10.79, 36.04], [4.14, 12.24, 35.96], [6.69, 12.81, 36.07], [0.61, 13.01, 35.69], [2.72, 14.3, 35.62], [7.95, 15.1, 35.23], [5.2, 14.34, 35.11], [3.77, 10.11, 34.64], [2.46, 12.17, 34.01], [8.45, 11.42, 33.93], [4.96, 12.14, 33.64], [7.07, 13.51, 33.5], [1.02, 13.92, 33.36], [3.52, 14.33, 33.14], [5.67, 9.46, 33.08], [2.11, 10.21, 32.67], [8.16, 9.42, 32.59], [6.75, 11.44, 32.06], [5.36, 13.46, 31.53], [2.81, 12.69, 31.5], [7.86, 13.44, 31.11], [1.4, 14.79, 30.97], [3.93, 15.21, 30.82], [6.46, 9.4, 30.66], [0.01, 10.75, 30.53], [5.06, 11.5, 30.14], [2.52, 10.73, 30.11], [1.14, 12.73, 29.56], [8.3, 14.76, 29.05], [5.74, 14.0, 28.97], [2.21, 14.71, 28.57], [4.31, 9.86, 28.45], [6.84, 10.26, 28.29], [0.81, 10.68, 28.12], [2.93, 12.01, 27.92], [7.97, 12.77, 27.71], [5.42, 12.07, 27.66], [4.04, 14.08, 26.94], [2.65, 9.8, 26.3], [0.07, 15.3, 26.49], [5.05, 10.19, 26.02], [7.39, 11.06, 26.01], [1.21, 11.56, 25.55], [3.62, 12.11, 25.47], [5.88, 13.08, 25.42], [2.13, 14.15, 25.14], [8.29, 13.31, 25.29], [6.59, 8.39, 26.58], [8.09, 17.15, 36.4], [5.75, 16.54, 36.07], [1.88, 17.01, 36.04], [4.14, 18.46, 35.96], [6.69, 0.36, 36.07], [0.61, 0.56, 35.69], [2.72, 1.86, 35.62], [7.95, 2.66, 35.23], [5.2, 1.9, 35.11], [3.77, 16.33, 34.64], [2.46, 18.39, 34.01], [8.45, 17.64, 33.93], [4.96, 18.37, 33.64], [7.07, 1.07, 33.5], [1.02, 1.48, 33.36], [3.52, 1.89, 33.14], [5.67, 15.68, 33.08], [2.11, 16.43, 32.67], [8.16, 15.64, 32.59], [6.75, 17.66, 32.06], [5.36, 1.02, 31.53], [2.81, 0.25, 31.5], [7.86, 0.99, 31.11], [1.4, 2.35, 30.97], [3.93, 2.76, 30.82], [6.46, 15.62, 30.66], [0.01, 16.97, 30.53], [5.06, 17.72, 30.14], [2.52, 16.95, 30.11], [1.11, 0.3, 29.6], [8.29, 2.32, 29.04], [5.73, 1.54, 28.98], [2.2, 2.29, 28.6], [4.35, 16.07, 28.5], [6.84, 16.47, 28.29], [0.78, 16.92, 28.17], [2.93, 18.28, 28.07], [7.94, 0.31, 27.75], [5.4, 18.24, 27.66], [4.03, 1.63, 27.03], [2.64, 16.1, 26.6], [0.15, 2.8, 26.48], [5.06, 16.2, 26.01], [7.28, 17.36, 25.97], [1.2, 17.74, 25.71], [3.65, 18.25, 25.73], [5.87, 0.84, 25.61], [2.19, 1.57, 25.12], [8.29, 0.84, 25.31], [6.87, 15.22, 24.71], [8.09, 4.71, 36.4], [5.75, 4.1, 36.07], [1.88, 4.57, 36.04], [4.14, 6.02, 35.96], [6.69, 6.59, 36.07], [0.61, 6.78, 35.69], [2.72, 8.08, 35.62], [7.95, 8.88, 35.23], [5.2, 8.12, 35.11], [3.77, 3.89, 34.64], [2.46, 5.95, 34.01], [8.45, 5.2, 33.93], [4.96, 5.92, 33.64], [7.07, 7.29, 33.5], [1.02, 7.7, 33.36], [3.52, 8.11, 33.14], [5.67, 3.24, 33.08], [2.11, 3.99, 32.67], [8.16, 3.19, 32.59], [6.75, 5.22, 32.06], [5.36, 7.24, 31.53], [2.81, 6.47, 31.5], [7.86, 7.22, 31.11], [1.4, 8.57, 30.97], [3.93, 8.98, 30.82], [6.46, 3.18, 30.66], [0.01, 4.53, 30.53], [5.06, 5.28, 30.14], [2.52, 4.51, 30.11], [1.14, 6.54, 29.55], [8.3, 8.53, 28.99], [5.69, 7.76, 28.98], [2.23, 8.52, 28.49], [4.33, 3.64, 28.47], [6.83, 4.01, 28.29], [0.78, 4.46, 28.16], [2.96, 5.86, 28.01], [7.95, 6.5, 27.74], [5.44, 5.81, 27.58], [4.13, 7.86, 26.77], [2.62, 3.55, 26.54], [0.31, 9.06, 26.34], [5.1, 3.67, 25.99], [7.35, 4.8, 25.97], [1.17, 5.24, 25.8], [3.63, 5.61, 25.65], [5.73, 6.6, 25.15], [2.21, 7.54, 25.08], [8.24, 6.99, 25.28], [6.93, 2.79, 24.65]], "relaxed_positions_A": [[4.29, 2.34, 6.8], [2.15, 8.87, 6.83], [2.14, 4.13, 7.27], [8.58, 6.13, 7.24], [2.14, 4.21, 10.01], [8.58, 1.47, 10.09], [8.58, 6.2, 10.11], [2.14, 8.13, 10.32], [4.29, 6.08, 13.01], [2.14, 3.42, 13.21], [2.14, 8.08, 13.21], [0.0, 0.76, 13.42], [2.14, 8.05, 16.16], [0.0, 5.39, 16.36], [0.0, 0.72, 16.36], [2.14, 2.73, 16.56], [4.29, 0.66, 19.3], [2.14, 7.33, 19.46], [2.15, 2.65, 19.52], [0.03, 4.65, 19.85], [2.16, 2.51, 22.67], [8.47, 18.46, 22.45], [8.54, 4.62, 22.83], [2.16, 6.75, 22.73], [4.29, 11.67, 6.8], [2.15, 18.2, 6.83], [2.14, 13.46, 7.27], [8.58, 15.46, 7.24], [2.14, 13.54, 10.01], [8.58, 10.8, 10.09], [8.58, 15.54, 10.11], [2.14, 17.46, 10.32], [4.29, 15.41, 13.01], [2.14, 12.75, 13.21], [2.14, 17.41, 13.21], [0.0, 10.09, 13.42], [2.14, 17.38, 16.16], [0.0, 14.72, 16.36], [0.0, 10.05, 16.36], [2.14, 12.06, 16.56], [4.29, 9.94, 19.26], [2.13, 16.6, 19.56], [2.13, 11.93, 19.46], [0.0, 13.95, 19.62], [2.13, 11.79, 22.31], [8.49, 9.33, 22.69], [8.5, 13.72, 22.52], [2.15, 15.58, 23.06], [0.0, 2.34, 6.8], [6.44, 8.87, 6.83], [6.43, 4.13, 7.27], [4.29, 6.13, 7.24], [6.43, 4.21, 10.01], [4.29, 1.47, 10.09], [4.29, 6.2, 10.11], [6.43, 8.13, 10.32], [8.58, 6.08, 13.01], [6.43, 3.42, 13.21], [6.43, 8.08, 13.21], [4.29, 0.76, 13.42], [6.43, 8.05, 16.16], [4.29, 5.39, 16.36], [4.29, 0.72, 16.36], [6.43, 2.73, 16.56], [0.0, 0.67, 19.27], [6.41, 7.31, 19.48], [6.43, 2.7, 19.5], [4.25, 4.64, 19.85], [6.43, 2.62, 22.38], [4.3, 18.4, 22.56], [4.27, 4.57, 22.87], [6.38, 6.64, 22.8], [0.0, 11.67, 6.8], [6.44, 18.2, 6.83], [6.43, 13.46, 7.27], [4.29, 15.46, 7.24], [6.43, 13.54, 10.01], [4.29, 10.8, 10.09], [4.29, 15.54, 10.11], [6.43, 17.46, 10.32], [8.58, 15.41, 13.01], [6.43, 12.75, 13.21], [6.43, 17.41, 13.21], [4.29, 10.09, 13.42], [6.43, 17.38, 16.16], [4.29, 14.72, 16.36], [4.29, 10.05, 16.36], [6.43, 12.06, 16.56], [8.56, 9.94, 19.26], [6.43, 16.6, 19.36], [6.42, 11.95, 19.43], [4.26, 13.95, 19.66], [6.4, 11.78, 22.27], [4.27, 9.35, 22.68], [4.34, 13.75, 22.54], [6.44, 15.79, 22.49], [8.11, 10.97, 36.5], [5.78, 10.36, 36.17], [1.9, 10.84, 36.14], [4.16, 12.29, 36.07], [6.71, 12.85, 36.17], [0.64, 13.05, 35.79], [2.74, 14.35, 35.72], [7.97, 15.15, 35.33], [5.22, 14.39, 35.21], [3.79, 10.16, 34.75], [2.48, 12.21, 34.12], [8.47, 11.46, 34.03], [4.98, 12.19, 33.74], [7.09, 13.55, 33.6], [1.04, 13.97, 33.46], [3.55, 14.38, 33.24], [5.7, 9.5, 33.19], [2.14, 10.25, 32.78], [8.18, 9.46, 32.69], [6.77, 11.49, 32.16], [5.38, 13.51, 31.63], [2.83, 12.74, 31.6], [7.88, 13.48, 31.21], [1.43, 14.83, 31.08], [3.96, 15.25, 30.92], [6.49, 9.44, 30.76], [0.03, 10.8, 30.63], [5.08, 11.54, 30.24], [2.54, 10.78, 30.21], [1.16, 12.78, 29.67], [8.31, 14.8, 29.12], [5.75, 14.04, 29.06], [2.23, 14.75, 28.67], [4.32, 9.9, 28.51], [6.86, 10.3, 28.37], [0.82, 10.73, 28.21], [2.93, 12.05, 28.0], [7.97, 12.8, 27.81], [5.42, 12.1, 27.74], [4.06, 14.12, 27.02], [2.68, 9.85, 26.39], [0.05, 15.32, 26.56], [5.09, 10.2, 26.07], [7.42, 11.11, 26.09], [1.26, 11.56, 25.45], [3.64, 12.14, 25.59], [5.89, 13.1, 25.48], [2.12, 14.19, 25.23], [8.31, 13.32, 25.38], [6.63, 8.4, 26.68], [8.11, 17.19, 36.5], [5.78, 16.58, 36.17], [1.9, 17.06, 36.14], [4.16, 18.51, 36.07], [6.71, 0.41, 36.17], [0.64, 0.61, 35.79], [2.74, 1.91, 35.72], [7.97, 2.71, 35.33], [5.22, 1.95, 35.21], [3.79, 16.38, 34.75], [2.48, 18.43, 34.12], [8.47, 17.68, 34.03], [4.98, 18.41, 33.74], [7.09, 1.11, 33.6], [1.04, 1.53, 33.46], [3.55, 1.93, 33.24], [5.7, 15.72, 33.19], [2.14, 16.47, 32.78], [8.18, 15.68, 32.69], [6.77, 17.71, 32.16], [5.38, 1.06, 31.63], [2.83, 0.29, 31.6], [7.88, 1.04, 31.21], [1.43, 2.39, 31.08], [3.96, 2.81, 30.92], [6.49, 15.66, 30.76], [0.03, 17.02, 30.63], [5.08, 17.76, 30.24], [2.54, 17.0, 30.21], [1.13, 0.34, 29.7], [8.29, 2.34, 29.11], [5.74, 1.58, 29.06], [2.21, 2.32, 28.69], [4.35, 16.1, 28.57], [6.84, 16.5, 28.37], [0.79, 16.96, 28.27], [2.92, 18.31, 28.14], [7.95, 0.34, 27.81], [5.4, 18.28, 27.75], [4.03, 1.64, 27.09], [2.63, 16.12, 26.69], [0.13, 2.82, 26.51], [5.07, 16.24, 26.08], [7.28, 17.36, 26.03], [1.2, 17.72, 25.72], [3.63, 18.27, 25.8], [5.85, 0.8, 25.64], [2.16, 1.58, 25.15], [8.28, 0.83, 25.37], [6.85, 15.22, 24.76], [8.11, 4.75, 36.5], [5.78, 4.14, 36.17], [1.9, 4.62, 36.14], [4.16, 6.07, 36.07], [6.71, 6.63, 36.17], [0.64, 6.83, 35.79], [2.74, 8.13, 35.72], [7.97, 8.93, 35.33], [5.22, 8.17, 35.21], [3.79, 3.94, 34.75], [2.48, 5.99, 34.12], [8.47, 5.24, 34.03], [4.98, 5.97, 33.74], [7.09, 7.33, 33.6], [1.04, 7.75, 33.46], [3.55, 8.15, 33.24], [5.7, 3.28, 33.19], [2.14, 4.03, 32.78], [8.18, 3.24, 32.69], [6.77, 5.27, 32.16], [5.38, 7.28, 31.63], [2.83, 6.52, 31.6], [7.88, 7.26, 31.21], [1.43, 8.61, 31.08], [3.96, 9.03, 30.92], [6.49, 3.22, 30.76], [0.03, 4.57, 30.63], [5.08, 5.32, 30.24], [2.54, 4.56, 30.21], [1.16, 6.58, 29.65], [8.32, 8.56, 29.08], [5.72, 7.8, 29.06], [2.24, 8.57, 28.58], [4.33, 3.68, 28.52], [6.85, 4.06, 28.37], [0.81, 4.48, 28.24], [2.96, 5.9, 28.1], [7.98, 6.52, 27.82], [5.46, 5.86, 27.66], [4.14, 7.89, 26.85], [2.63, 3.55, 26.58], [0.33, 9.12, 26.39], [5.12, 3.7, 26.06], [7.36, 4.83, 26.02], [1.2, 5.25, 25.85], [3.65, 5.65, 25.76], [5.77, 6.63, 25.2], [2.22, 7.58, 25.15], [8.27, 7.02, 25.38], [6.9, 2.77, 24.71]], "largest_force_eV_per_A": 0.038}, "notes_on_the_results": {"warnings": ["The interface has rearranged, moving an atom of Cu in CuAl by 2.3 Å. The work includes that, and another search could end elsewhere."]}, "run_times": ["structure search with the learned potential PET-MAD and D3 (246 atoms): 707 s on 16 vCPUs (AMD EPYC).", "r²SCAN+rVV10 potentials and edges of a bulk crystal in our DFT code (4 atoms): 5 s on 16 vCPUs (AMD EPYC).", "HSE06 band edges of a bulk crystal in our DFT code (4 atoms): 21 s on 16 vCPUs (AMD EPYC).", "r²SCAN+rVV10 relaxation of a slab in our DFT code, 7 runs (96 to 246 atoms): 148 to 1,337 s each on 16 vCPUs (AMD EPYC).", "r²SCAN+rVV10 single point of a slab in our DFT code, 3 runs (246 atoms): 369 to 484 s each on 60 vCPUs (AMD EPYC).", "r²SCAN+rVV10 single point of a slab in our DFT code, 4 runs (96 to 150 atoms): 112 to 240 s each on 16 vCPUs (AMD EPYC, Intel Xeon)."]}